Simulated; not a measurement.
{"series": "Wet etching by OH⁻, with 3 further water molecules: Si–NHSiH₃, with NH₂ or OH on the centre", "what_changes": "the number of OH groups on the centre", "about": "These values are gathered from the members' own records, and the series may have further members that aren't given here. A pair of members is compared in the methods that have both. The methods disagree on it if two put it in opposite orders, each by more than any stated margin, and it's otherwise too close to tell if one is within that margin. Signs are counted likewise. A percentage is null where the mean size is within the margin. Agreement between methods doesn't show that they're right.", "quantities": [{"quantity": "the free-energy barrier at 25 °C, in kJ/mol, as the largest rise from the separate reactants, their complex or an intermediate", "methods_and_checks": ["Each cluster is a free molecule, whose name gives the bond that breaks after a dash, or as atoms 1 and 2 of its SMILES, and one step's rate isn't a film's etch rate. The functionals' values are def2-TZVPD single points by PySCF 2.15.1, in SMD water unless another continuum is named, on B3LYP-D4's structures, which a learned potential proposed, and with B3LYP-D4's vibrations. Any CCSD(T) is Psi4 1.11's DLPNO, with MP2's correction to the basis limit and ωB97M-V's solvation. The separate reactants are the cluster alone, and the etchant with its waters, each at 1 mol/L but for water, which is pure. Every method's barrier is along the path whose top is the lowest found by ωB97M-V, though it may start from a minimum beside that path, and every method's highest free energy is on that same path, which needn't be the lowest by the other methods. These calculations missed their check against measurements. ωB97M-V's barriers are 13 kJ/mol (17%) off on average for molecules in water, and order 49 of 53 clearly different pairs rightly, but its differences are about as far off as the measured ones are large. Against films' etch rates it's 27 kJ/mol (30%) off for Si, Ge and their compounds, and 44 (54%) too low for metals' oxides. It orders only 24 of 35 clear pairs of films rightly, and wrongly makes nitride faster than silica in dilute HF, and Ge slower than Si in H₂O₂.", "Water's own path also runs in such a bath, so a barrier above water's doesn't mean that this etchant slows the step."]}, {"quantity": "the path's highest free energy above the separate reactants at 25 °C, in kJ/mol", "methods_and_checks": ["Each cluster is a free molecule, whose name gives the bond that breaks after a dash, or as atoms 1 and 2 of its SMILES, and one step's rate isn't a film's etch rate. The functionals' values are def2-TZVPD single points by PySCF 2.15.1, in SMD water unless another continuum is named, on B3LYP-D4's structures, which a learned potential proposed, and with B3LYP-D4's vibrations. Any CCSD(T) is Psi4 1.11's DLPNO, with MP2's correction to the basis limit and ωB97M-V's solvation. The separate reactants are the cluster alone, and the etchant with its waters, each at 1 mol/L but for water, which is pure. Every method's barrier is along the path whose top is the lowest found by ωB97M-V, though it may start from a minimum beside that path, and every method's highest free energy is on that same path, which needn't be the lowest by the other methods. These calculations missed their check against measurements. ωB97M-V's barriers are 13 kJ/mol (17%) off on average for molecules in water, and order 49 of 53 clearly different pairs rightly, but its differences are about as far off as the measured ones are large. Against films' etch rates it's 27 kJ/mol (30%) off for Si, Ge and their compounds, and 44 (54%) too low for metals' oxides. It orders only 24 of 35 clear pairs of films rightly, and wrongly makes nitride faster than silica in dilute HF, and Ge slower than Si in H₂O₂.", "Water's own path also runs in such a bath, so a barrier above water's doesn't mean that this etchant slows the step."], "members": [{"member": "Si(NH₂)₃–NHSiH₃", "ωB97M-V": 66.9, "PBE0-D3(BJ)": 67.7, "r²SCAN-D4": 61.2, "LC-ωPBE-D3(BJ)": 69.7, "CCSD(T)": 69.2, "ωB97M-V in C-PCM": 77.7}, {"member": "Si(NH₂)₂(OH)–NHSiH₃", "ωB97M-V": 55.9, "PBE0-D3(BJ)": 56.9, "r²SCAN-D4": 50.1, "LC-ωPBE-D3(BJ)": 59.2, "CCSD(T)": 59.1, "ωB97M-V in C-PCM": 61.3}, {"member": "Si(NH₂)(OH)₂–NHSiH₃", "ωB97M-V": 44.7, "PBE0-D3(BJ)": 48.9, "r²SCAN-D4": 42.0, "LC-ωPBE-D3(BJ)": 50.9, "CCSD(T)": 49.3, "ωB97M-V in C-PCM": 50.9}, {"member": "Si(OH)₃–NHSiH₃", "ωB97M-V": 46.2, "PBE0-D3(BJ)": 45.8, "r²SCAN-D4": 35.6, "LC-ωPBE-D3(BJ)": 49.3, "CCSD(T)": 50.0, "ωB97M-V in C-PCM": 45.4}], "agreement": {"margin": 4.0, "all methods": {"on_each_member's_sign": {"agree": 4, "disagree": 0}, "on_each_pair's_order": {"agree": 5, "disagree": 0, "too_close_to_tell": 1}}, "PBE0-D3(BJ) against ωB97M-V": {"on_each_member's_sign": {"agree": 4, "disagree": 0}, "on_each_pair's_order": {"agree": 5, "disagree": 0, "too_close_to_tell": 1}, "mean_difference": 1.4, "mean_absolute_difference_as_percent_of_the_mean_size": 3.0, "mean_absolute_difference_in_changes_between_members_as_percent_of_their_mean_size": 18.3}, "r²SCAN-D4 against ωB97M-V": {"on_each_member's_sign": {"agree": 4, "disagree": 0}, "on_each_pair's_order": {"agree": 5, "disagree": 0, "too_close_to_tell": 1}, "mean_difference": -6.2, "mean_absolute_difference_as_percent_of_the_mean_size": 11.6, "mean_absolute_difference_in_changes_between_members_as_percent_of_their_mean_size": 31.2}, "LC-ωPBE-D3(BJ) against ωB97M-V": {"on_each_member's_sign": {"agree": 4, "disagree": 0}, "on_each_pair's_order": {"agree": 5, "disagree": 0, "too_close_to_tell": 1}, "mean_difference": 3.85, "mean_absolute_difference_as_percent_of_the_mean_size": 7.2, "mean_absolute_difference_in_changes_between_members_as_percent_of_their_mean_size": 13.6}, "CCSD(T) against ωB97M-V": {"on_each_member's_sign": {"agree": 4, "disagree": 0}, "on_each_pair's_order": {"agree": 5, "disagree": 0, "too_close_to_tell": 1}, "mean_difference": 3.47, "mean_absolute_difference_as_percent_of_the_mean_size": 6.5, "mean_absolute_difference_in_changes_between_members_as_percent_of_their_mean_size": 9.8}, "ωB97M-V in C-PCM against ωB97M-V": {"on_each_member's_sign": {"agree": 4, "disagree": 0}, "on_each_pair's_order": {"agree": 5, "disagree": 0, "too_close_to_tell": 1}, "mean_difference": 5.4, "mean_absolute_difference_as_percent_of_the_mean_size": 10.9, "mean_absolute_difference_in_changes_between_members_as_percent_of_their_mean_size": 46.7}}}]}